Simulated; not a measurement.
{"subject": "Segregation of Cu to the Σ5 (310)[001] symmetric tilt boundary of Mo (bcc)", "series": ["Guests at the Σ5 (310)[001] symmetric tilt boundary of Mo (bcc), in which the guest changes", "Cu at the grain boundaries of Mo (bcc), in which the boundary changes", "Cu at the Σ5 (310)[001] symmetric tilt boundary of bcc metals, in which the host changes"], "method": "Plane-wave PAW r²SCAN, at a cutoff of 450 eV, with no spin–orbit coupling, zero-point energy or entropy. The periodic cell has 130 sites and one guest for every 0.78 nm² of the boundary, 9.3 Å from its images. Its size is fixed, and its second boundary, whose atoms are held, is 13.2 Å away. The learned potential PET-MAD proposed forms at the boundary from 19 starts. r²SCAN relaxed 6 of those forms, mostly the likeliest to be lowest. The perfect crystal, in a cell of 128 sites, was searched likewise. The starts had the guest both on sites and in holes, and an atom that it replaces goes to the perfect crystal. A guest beside a vacancy wasn't tried, and a large one may lie lower there. Relaxations ran to 0.015 eV/Å, looser than the program's default, on 5 k-points with a Gaussian smearing of 0.25 eV. Each energy is a single point on 26 k-points, at a smearing of 0.15 eV, with a search for lower electronic states, extrapolated to no smearing. In those the program solves a few k-points and interpolates to the rest, which isn't its default, and the search's trials take a coarser mesh. The other cells' meshes are about as dense. The other methods are such single points on r²SCAN's lowest structures, scaled to their own volume of Mo: PBEsol (360 eV, lengths × 0.9932) and RPBE (360 eV, lengths × 1.008). Neighbours are an element's atoms up to 1.25 times as far as its nearest. A segregation energy is a form's energy less that of the guest's lowest form in the perfect crystal, so a negative one means that the boundary binds it. Whether the guest would dissolve or precipitate isn't tested.", "known_errors": "In our tests on 14 cases in metals, twice the area moved the lowest segregation energy by 0.04 eV on average (6% of the mean size, and at most 0.20 eV), and the change in the work of separation by 0.05 eV on average (5% of the mean size, and at most 0.39 eV). Harder searches on other potentials found a form over 0.05 eV lower, in the bulk or at the boundary, in none of 40 random cases, and on the faces in 1 of 40.", "lab_check": "This sort missed its lab check, of segregation energies in metals. Differences between guests' enthalpies in one metal were off by 0.43 eV, or 139% of their measured size. The median of three of our higher-energy boundaries stood for a polycrystal. Ours is the lowest site's energy at 0 K, while a measurement is made hot, and averages over many sites.", "clean_boundary": {"method": "r²SCAN", "crystal": "bcc", "sigma": 5, "disorientation_deg": 36.87, "energy_J_m2": 1.835, "excess_volume_A": 0.24, "work_of_separation_J_m2": 4.91, "roomiest_hole_radius_A": 2.19, "roomiest_hole_radius_in_the_bulk_A": 1.76, "repeat_in_coincidence_cells": 1, "found_by": "A search of 1,734 trials on interatomic potentials, ranked by the learned PET-MAD, varied the grains' slide, the boundary's number of atoms and its repeat, at the crystal's composition. r²SCAN relaxed the lowest candidates, and this is the lowest of those that ended soundly, or the simplest that ties with it."}, "in_the_perfect_crystal": [{"form": "in place of Mo", "r²SCAN": {"site_without_the_guest": {"neighbours": "14 Mo at a mean 2.91 Å", "Voronoi_volume_A3": 15.6}, "guest_to_neighbours_A": {"Mo": [2.74, 2.75, 2.75, 2.75, 2.75, 2.75, 2.75, 2.75, 3.1, 3.1, 3.1, 3.1, 3.1, 3.1]}, "guest_Voronoi_volume_A3": 15.7, "largest_move_of_the_host_A": 0.05, "guest_Bader_charge_e": -0.36}}], "at_the_boundary": [{"form": "in place of Mo, 1.2 Å from the plane", "such_places_per_nm2": 12.74, "r²SCAN": {"site_without_the_guest": {"neighbours": "11 Mo at a mean 2.87 Å", "Voronoi_volume_A3": 16.4}, "guest_to_neighbours_A": {"Mo": [2.55, 2.59, 2.63, 2.69, 2.69, 2.73, 2.93, 2.95, 2.97, 2.99]}, "guest_Voronoi_volume_A3": 16.0, "largest_move_of_the_host_A": 0.09, "guest_Bader_charge_e": -0.47, "segregation_energy_eV": -0.54}}, {"form": "in place of Mo, 2.1 Å from the plane", "such_places_per_nm2": 12.74, "r²SCAN": {"site_without_the_guest": {"neighbours": "13 Mo at a mean 2.90 Å", "Voronoi_volume_A3": 16.0}, "guest_to_neighbours_A": {"Mo": [2.65, 2.68, 2.68, 2.7, 2.71, 2.74, 2.86, 3.01, 3.01, 3.05, 3.07, 3.13, 3.17]}, "guest_Voronoi_volume_A3": 15.9, "largest_move_of_the_host_A": 0.08, "guest_Bader_charge_e": -0.44, "segregation_energy_eV": -0.34}}, {"form": "in place of Mo, on the plane (the roomiest site)", "such_places_per_nm2": 6.37, "r²SCAN": {"site_without_the_guest": {"neighbours": "12 Mo at a mean 2.95 Å", "Voronoi_volume_A3": 17.3}, "guest_to_neighbours_A": {"Mo": [2.58, 2.58, 2.72, 2.74, 2.8, 2.94, 2.98, 3.04, 3.11, 3.11]}, "guest_Voronoi_volume_A3": 17.2, "largest_move_of_the_host_A": 0.09, "guest_Bader_charge_e": -0.37, "segregation_energy_eV": -0.26}}, {"form": "interstitial, on the plane", "such_places_per_nm2": 6.37, "r²SCAN": {"nearest_site_of_the_clean_cell_A": 1.99, "guest_to_neighbours_A": {"Mo": [2.36, 2.36, 2.46, 2.46, 2.51, 2.51, 2.55, 2.55]}, "guest_Voronoi_volume_A3": 12.4, "largest_move_of_the_host_A": 0.38, "guest_Bader_charge_e": -0.8, "segregation_energy_eV": -0.01}}, {"form": "in place of Mo, 3.1 Å from the plane (the tightest site)", "such_places_per_nm2": 12.74, "r²SCAN": {"site_without_the_guest": {"neighbours": "13 Mo at a mean 2.88 Å", "Voronoi_volume_A3": 15.6}, "guest_to_neighbours_A": {"Mo": [2.68, 2.71, 2.71, 2.72, 2.72, 2.74, 2.76, 2.81, 3.03, 3.05, 3.06, 3.15, 3.16]}, "guest_Voronoi_volume_A3": 15.6, "largest_move_of_the_host_A": 0.06, "guest_Bader_charge_e": -0.38, "segregation_energy_eV": 0.02}}, {"form": "interstitial, 0.6 Å from the plane", "such_places_per_nm2": 12.74, "r²SCAN": {"nearest_site_of_the_clean_cell_A": 1.12, "guest_to_neighbours_A": {"Mo": [2.34, 2.37, 2.53, 2.55, 2.55, 2.7, 2.73, 2.75, 2.91]}, "guest_Voronoi_volume_A3": 13.8, "largest_move_of_the_host_A": 1.27, "guest_Bader_charge_e": -0.64, "segregation_energy_eV": 0.67}}], "lowest_form": {"segregation_energy_eV": {"r²SCAN": -0.54, "PBEsol": -0.49, "RPBE": -0.47}, "agreement": "The methods agree on the sign. In r²SCAN, PBEsol and RPBE the boundary binds the guest. They span 0.07 eV, or 13% of the largest."}, "cohesion": {"method": "The cell is parted at the weakest cut that was found for the clean boundary (others may be as weak) by 13 Å of vacuum, with a dipole correction, and relaxed. The change in the work of separation is the guest's energy on the faces less that in its lowest form at the boundary (Rice and Wang's measure), so a positive one strengthens it and a negative one embrittles it. This is ideal brittle parting, with no plasticity, and it matters only as far as the guest gathers there. r²SCAN relaxed 2 of the potential's forms on the faces.", "lab_check": "This sort passed its lab check, of the sign of a guest's effect on cohesion in metals. Most of those measurements are loose, and the size of the change is unchecked.", "with_the_guest_in_its_lowest_form_on_or_just_under_either_face": {"form": "in place of Mo, in the outermost plane of a face", "r²SCAN": {"site_without_the_guest": {"neighbours": "7 Mo at a mean 2.79 Å"}, "guest_to_neighbours_A": {"Mo": [2.58, 2.58, 2.67, 2.67, 2.87, 3.07, 3.07, 3.09]}, "largest_move_of_the_host_A": 0.1, "guest_Bader_charge_e": -0.42, "change_in_work_function_eV": 0.06, "segregation_energy_eV": -1.63}, "change_in_work_of_separation_eV_per_guest": {"r²SCAN": -1.08, "PBEsol": -1.09, "RPBE": -1.11}, "at_this_coverage": {"r²SCAN": {"J_m2": -0.22, "percent_of_the_clean_work": -4.5}}, "agreement": "The methods agree on the sign. In r²SCAN, PBEsol and RPBE it lowers the work of separation of the boundary. They span 0.03 eV, or 3% of the largest."}, "with_the_guest_left_where_that_cut_finds_it": "the same form"}, "structure": {"about": "The lowest form at the boundary, relaxed in r²SCAN, in Å, from the guest outwards. The boundary is normal to z.", "cell": [[7.877, 4.982, 0.0], [-7.877, 4.982, 0.0], [0.0, 0.0, 26.391]], "atoms": "Cu 0.00 0.00 0.00; Mo 0.58 -0.09 2.48; Mo 1.53 0.99 -1.84; Mo -1.67 0.97 -1.79; Mo 1.52 -2.06 -0.80; Mo -1.61 -2.03 -0.74; Mo -1.34 1.95 1.35; Mo -0.08 -1.02 -2.74; Mo 2.94 -0.05 0.11; Mo 1.78 1.97 1.32; Mo -0.06 2.89 -0.77; Mo 0.22 -2.99 1.29; Mo -3.29 -0.05 0.11; Mo -2.53 -0.07 2.51; Mo -1.05 -2.06 3.43; Mo -0.08 1.95 -3.78; Mo 3.07 -1.05 -2.80; Mo 3.09 2.94 -0.78; Mo -2.92 -3.00 1.31; Mo -3.22 -1.05 -2.79; Mo -0.09 -4.03 -1.78; Mo -3.22 2.93 -0.79; Mo 2.09 -2.04 3.39; Mo 0.52 2.92 3.41; Mo 3.80 -0.07 2.49; Mo -1.02 0.94 4.42; Mo 2.10 0.94 4.38; Mo 1.49 -0.04 -4.78; Mo -1.66 -0.04 -4.77; Mo 1.50 3.94 -2.79; Mo 1.50 -3.03 -3.78; Mo 4.65 0.97 -1.78; Mo -4.50 1.98 1.31; Mo -1.65 -3.02 -3.77; Mo -2.62 2.92 3.40; Mo -4.80 0.95 -1.79; Mo 3.08 1.96 -3.78; Mo -3.23 1.95 -3.78; Mo 0.54 -1.06 5.42; Mo -4.20 -2.06 3.42; Mo 0.55 -4.03 4.42; Mo -0.08 -2.03 -5.76; Mo -2.61 -1.06 5.43; Mo 6.12 -0.08 0.12; Mo -4.18 0.96 4.42; Mo -5.67 -0.06 2.50; Mo -6.47 -0.05 0.11; Mo 3.69 -1.05 5.42; Mo 1.49 2.94 -5.78; Mo 4.64 -0.04 -4.77; Mo -1.66 2.94 -5.78; Mo 0.55 1.94 6.40; Mo -1.03 3.92 5.42; Mo -4.81 -0.04 -4.77; Mo -0.08 0.95 -6.77; Mo 3.07 -2.04 -5.79; Mo 6.22 -1.04 -2.79; Mo -3.23 -2.04 -5.78; Mo 5.27 0.95 4.42; Mo -1.03 -3.04 6.41; Mo -2.60 1.94 6.40; Mo 6.94 -0.06 2.51; Mo 2.12 -3.04 6.41; Mo -1.03 -0.05 7.40; Mo 3.07 0.96 -6.77; Mo -3.23 0.95 -6.77; Mo 3.70 1.94 6.41; Mo 2.12 -0.05 7.39; Mo 1.49 -1.03 -7.76; Mo -5.76 -1.06 5.42; Mo -1.66 -1.03 -7.76; Mo 1.49 -4.03 -6.77; Mo -4.18 -0.05 7.40; Mo 0.55 -2.05 8.41; Mo -0.09 3.95 -7.76; Mo -1.03 2.94 8.41; Mo -2.60 -2.05 8.41; Mo 5.27 -0.05 7.40; Mo 1.48 1.94 -8.76; Mo 4.64 -1.03 -7.76; Mo -1.67 1.94 -8.76; Mo 7.79 -0.04 -4.77; Mo 2.12 2.94 8.41; Mo -4.81 -1.03 -7.76; Mo 6.22 0.96 -6.77; Mo -0.10 -3.04 -8.76; Mo 3.70 -2.05 8.41; Mo 0.55 0.95 9.40; Mo -0.08 -0.03 -9.76; Mo 3.05 -3.04 -8.77; Mo -2.60 0.95 9.40; Mo 4.63 1.94 -8.77; Mo 3.70 0.95 9.41; Mo 3.07 -0.03 -9.76; Mo -3.23 -0.03 -9.76; Mo -1.02 -4.04 9.41; Mo -7.33 -0.05 7.40; Mo -1.02 -1.04 10.39; Mo 2.13 -1.04 10.39; Mo 1.39 -2.03 -10.69; Mo -1.76 -2.03 -10.69; Mo -5.75 0.95 9.41; Mo -0.19 2.95 -10.69; Mo 0.56 3.94 10.39; Mo -4.17 -1.04 10.39; Mo 2.96 2.95 -10.69; Mo 6.22 -0.03 -9.76; Mo -1.01 1.94 11.40; Mo -6.38 -0.03 -9.76; Mo 5.28 -1.04 10.39; Mo 2.14 1.94 11.40; Mo 4.54 -2.03 -10.69; Mo 0.57 -3.04 11.40; Mo -1.34 0.91 -11.88; Mo 1.81 0.91 -11.88; Mo -2.59 -3.04 11.40; Mo -4.16 1.94 11.40; Mo 0.55 -0.03 12.40; Mo 0.23 -4.07 -11.88; Mo -2.60 -0.03 12.40; Mo -4.49 0.91 -11.88; Mo 4.96 0.91 -11.88; Mo 3.70 -0.03 12.40; Mo -0.92 -2.03 -13.07; Mo 2.23 -2.03 -13.07; Mo 0.66 2.95 -13.07; Mo -2.49 2.95 -13.07; Mo -5.75 -0.03 12.40; Mo -4.07 -2.03 -13.07; Mo 6.85 -0.03 12.40"}, "run_times": ["relaxations with the learned potential PET-MAD, which propose the guest's sites, 3 runs (128 to 130 atoms): 79 to 161 s each on 16 vCPUs (AMD EPYC, Intel Xeon).", "r²SCAN relaxation, 14 runs (128 to 131 atoms): 177 to 973 s each on 8 vCPUs (AMD EPYC).", "r²SCAN single point, with a search for lower electronic states, in the DFT code, 2 runs (128 to 130 atoms): 340 to 596 s each on 16 vCPUs (AMD EPYC).", "r²SCAN single point, with a search for lower electronic states, in the DFT code, 3 runs (128 to 130 atoms): 44 to 53 s each on one H100.", "PBEsol stresses of the perfect crystal, for its lattice, in the DFT code (1 atoms): 5 s on 16 vCPUs (AMD EPYC).", "PBEsol single point, with a search for lower electronic states, in the DFT code, 5 runs (128 to 130 atoms): 20 to 29 s each on one H200.", "RPBE stresses of the perfect crystal, for its lattice, in the DFT code (1 atoms): 4 s on 16 vCPUs (AMD EPYC).", "RPBE single point, with a search for lower electronic states, in the DFT code, 2 runs (128 to 130 atoms): 21 to 36 s each on one H100.", "RPBE single point, with a search for lower electronic states, in the DFT code, 4 runs (128 to 130 atoms): 15 to 31 s each on one H200.", "r²SCAN single point, with a search for lower electronic states, in the DFT code, 6 runs (130 to 131 atoms): 42 to 69 s each on one H200.", "r²SCAN relaxation, 3 runs (130 to 131 atoms): 16 to 19 s each on one H200.", "PBEsol single point, with a search for lower electronic states, in the DFT code (130 atoms): 31 s on one H100."]}